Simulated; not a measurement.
{"material": "Pbcn BiVO₄(010) on P-3m1 BaMg₂Sb₂(0001)", "family": "junctions of semiconductors and insulators", "design": {"substrate": "BaMg2Sb2", "film": "BiVO4 Pbcn", "fit": 1}, "method": "One abrupt interface between two stoichiometric slabs in vacuum, at 0 K, with the film strained to the substrate. Indices are on the axes of each space group's standard setting. Each crystal was relaxed beforehand in r²SCAN+rVV10 in VASP. The learned potential PET-MAD ranked its faces and endings, and with D3 chose the arrangement, and but for magnetic metals and some other magnets set the film's thinning and inner displacements and each slab's far face, which DFT holds as they are. r²SCAN+rVV10 in our DFT code (PAW, 480 eV, dipole correction) relaxed up to 6 Å on each side of the interface, and the same atoms of each slab alone, for up to three pairs of endings. The values are those of the pair with the highest work of separation less the cost of its two cuts, which is the potential's less what the bare slabs gain in DFT. Band edges are those of the unstrained bulk crystals in HSE06, plus any spin–orbit shift, lined up by the atoms' potentials in each slab's middle, and followed to the interface along any field there. The spin–orbit shifts of BiVO₄ are HSE06's own, on that build. They're how far the whole zone's edges move, against the mean potential, when the coupling is turned on. The spin–orbit shifts of BaMg₂Sb₂ are from r²SCAN in VASP.", "check_against_measurements": {"summary": "The valence offsets were compared with published measurements on 103 pairs, whatever face was measured, and the conduction offsets on 40, many of them derived from measured gaps. They were 0.91 and 0.93 eV off (root mean square). Half of the valence offsets were within 0.38 eV, but 19 missed by over 1 eV, and the worst by 3.9 eV. Sorted afterwards, those with a face that is said to be made neutral by a partly filled plane, or with a warning of a field, did no better than predicting no change, and those with a gap of over 6 eV were about 1.2 eV off. The work and the dipole are unchecked. About a fifth of the library was added after this comparison: most of its magnets, ordered alloys and semimetals, every crystal of over 24 atoms, and those with Pr, Nd or a noble gas.", "properties": {"valence offset": {"bar": "missed, with a mean error in a change of 0.92 eV, against a bar of 0.35 and 1.76 for predicting no change", "least_change_taken_as_resolved": "0.95 eV"}, "conduction offset": {"bar": "missed, with a mean error in a change of 0.70 eV, against a bar of 0.35 and 1.42 for predicting no change", "least_change_taken_as_resolved": "0.95 eV"}}}, "warnings": ["Nothing tests how far the two crystals would react in time, or whether this interface could be grown. Other faces, endings or oxygen contents can give very different values."], "caution": "Some of these results are doubtful; see the notes after them.", "substrate": {"formula": "BaMg2Sb2", "space_group": "P-3m1", "lattice_lengths_A": [4.776, 4.776, 8.149], "face": "(0001)", "cells_in_the_ending": 1, "outer_planes_before_relaxing": "Mg, Sb at 0.9 Å", "on_the_relaxed_bare_face": "each element's outermost atom lies at a depth of 0.0 Å for Mg, 0.5 Å for Sb and 2.8 Å for Ba", "hse06_gap_eV": 1.17, "r2scan_rvv10_gap_without_spin_orbit_coupling_eV": 1.16, "spin_orbit_coupling_included": true, "bare_ionisation_energy_eV": 4.18, "bare_electron_affinity_eV": 3.01}, "film": {"formula": "BiVO4", "space_group": "Pbcn", "lattice_lengths_A": [5.014, 11.925, 5.257], "face": "(010)", "cells_in_the_ending": 1, "outer_planes_before_relaxing": "O₂, BiV at 1.0 Å, O₂ at 1.9 Å, O₂ at 2.7 Å", "on_the_relaxed_bare_face": "each element's outermost atom lies at a depth of 0.0 Å for O, 0.9 Å for V and 1.0 Å for Bi", "note": "The lattice lengths are the unstrained crystal's, and the bare levels the strained film's.", "hse06_gap_eV": 3.38, "r2scan_rvv10_gap_without_spin_orbit_coupling_eV": 2.7, "spin_orbit_coupling_included": true, "bare_ionisation_energy_eV": 8.15, "bare_electron_affinity_eV": 4.77}, "fit": "3 cells of BiVO₄(010) on 4 of BaMg₂Sb₂(0001), with [100] along [11-20], in 79.0 Å² and 204 atoms; the film is strained by +4.9% and −4.7% in the plane and +0.5% along its normal", "values": {"valence_offset_eV": -3.06, "conduction_offset_eV": -0.85, "work_of_separation_J_per_m2": 0.77, "shortest_distance_across_A": 2.0, "interface_dipole_eV": 0.9, "alignment": "staggered (type II), with the lower conduction edge in BiVO₄ and the higher valence edge in BaMg₂Sb₂"}, "standard_errors": {}, "definitions": {"valence_offset_eV": "The film's valence edge less the substrate's.", "conduction_offset_eV": "The film's conduction edge less the substrate's.", "work_of_separation_J_per_m2": "The energy to part the interface into two relaxed slabs, with the film still strained.", "shortest_distance_across_A": "The shortest distance between an atom of the substrate and one of the film.", "interface_dipole_eV": "How far joining raises the film's levels against the substrate's, from where a common vacuum level puts them."}, "search": ["the learned potential PET-MAD, with D3's dispersion, relaxed 32 placings, and has a work of separation of 0.89 J/m² for this one", "BaMg₂Sb₂ ends, before relaxing and in one cell of its face, in Mg, Sb at 0.9 Å", "BiVO₄ ends, before relaxing and in one cell of its face, in O₂, BiV at 1.0 Å, O₂ at 1.9 Å, O₂ at 2.7 Å"], "other_endings": [], "bonding": "shortest distance across 2.00 Å (O–Mg, the film's atom first); contacts within 1.17 times their covalent radii and 0.7 Å of both atoms' shortest: O–Mg 5.1 per nm² at 2.00–2.07 Å, Bi–Sb 1.3 per nm² at 2.96 Å", "structure": {"cell_A": [[4.776, 0.0, 0.0], [0.0, 16.544, 0.0], [0.0, 0.0, 60.48]], "symbols": "Mg Sb Ba Sb Mg Mg Sb Ba Sb Mg Mg Sb Ba Sb Mg Mg Sb Ba Sb Mg Mg Sb Ba Sb Mg Mg Sb Ba Sb Mg Mg Sb Ba Sb Mg Mg Sb Ba Sb Mg Mg Sb Ba Sb Mg Mg Sb Ba Sb Mg Mg Sb Ba Sb Mg Mg Sb Ba Sb Mg O O Bi V O O O O V Bi O O O O Bi V O O O O V Bi O O O O Bi V O O O O V Bi O O O O Bi V O O O O V Bi O O O O Bi V O O O O V Bi O O O O Bi V O O O O V Bi O O O O Bi V O O O O V Bi O O O O Bi V O O O O V Bi O O O O Bi V O O O O V Bi O O O O Bi V O O O O V Bi O O O O Bi V O O O O V Bi O O O O Bi V O O O O V Bi O O", "substrate_atoms": 60, "positions_from_the_learned_potential_A": [[2.38, 1.38, 6.83], [4.77, 2.76, 7.36], [0.0, 0.0, 9.67], [2.39, 1.38, 11.85], [0.0, 2.76, 12.73], [2.39, 1.38, 14.74], [0.0, 2.76, 15.62], [0.0, 0.0, 17.81], [2.39, 1.38, 20.0], [0.0, 2.76, 20.87], [2.39, 1.38, 22.89], [0.0, 2.76, 23.77], [4.74, 16.54, 26.14], [2.2, 1.46, 28.2], [4.34, 3.14, 29.03], [4.77, 5.52, 6.83], [2.39, 6.89, 7.36], [2.39, 4.14, 9.67], [0.0, 5.51, 11.85], [2.39, 6.89, 12.73], [0.0, 5.51, 14.74], [2.39, 6.89, 15.62], [2.39, 4.14, 17.81], [0.0, 5.51, 20.0], [2.39, 6.89, 20.87], [0.0, 5.51, 22.89], [2.39, 6.89, 23.77], [2.37, 4.11, 25.93], [0.02, 5.58, 27.83], [2.44, 6.77, 28.86], [2.38, 9.65, 6.83], [4.77, 11.03, 7.36], [0.0, 8.28, 9.67], [2.39, 9.65, 11.85], [0.0, 11.03, 12.73], [2.39, 9.65, 14.74], [0.0, 11.03, 15.62], [0.0, 8.27, 17.81], [2.39, 9.65, 20.0], [0.0, 11.03, 20.87], [2.39, 9.65, 22.89], [0.0, 11.03, 23.77], [4.74, 8.31, 25.94], [2.31, 9.53, 28.08], [4.73, 10.76, 29.06], [4.77, 13.79, 6.83], [2.39, 15.17, 7.36], [2.39, 12.41, 9.67], [0.0, 13.79, 11.85], [2.39, 15.17, 12.73], [0.0, 13.79, 14.74], [2.39, 15.17, 15.62], [2.39, 12.41, 17.81], [0.0, 13.79, 20.0], [2.39, 15.17, 20.87], [0.0, 13.79, 22.89], [2.39, 15.17, 23.77], [2.52, 12.39, 26.17], [0.31, 13.68, 28.48], [2.79, 15.24, 29.15], [1.6, 14.8, 53.64], [0.07, 12.53, 53.65], [3.22, 10.89, 52.63], [0.83, 13.66, 52.72], [2.06, 12.74, 51.78], [4.38, 14.57, 51.77], [4.37, 11.79, 50.9], [2.08, 10.01, 50.89], [0.83, 10.9, 50.02], [3.22, 13.65, 49.98], [0.07, 9.81, 49.0], [1.6, 11.98, 49.0], [4.03, 12.63, 47.68], [2.42, 14.69, 47.68], [0.83, 10.9, 46.74], [3.22, 13.65, 46.63], [4.44, 14.57, 45.74], [2.0, 12.74, 45.74], [2.0, 9.98, 44.94], [4.44, 11.82, 44.95], [3.22, 10.9, 44.06], [0.83, 13.66, 43.94], [2.42, 11.93, 43.0], [4.03, 9.87, 43.0], [1.64, 14.69, 41.69], [0.02, 12.62, 41.69], [3.22, 10.9, 40.75], [0.83, 13.65, 40.63], [2.06, 12.74, 39.75], [4.39, 14.57, 39.75], [4.39, 11.82, 38.95], [2.05, 9.98, 38.95], [0.83, 10.9, 38.06], [3.22, 13.65, 37.95], [0.02, 9.87, 37.01], [1.64, 11.93, 37.01], [4.03, 12.57, 35.65], [2.42, 14.7, 35.69], [0.79, 11.0, 34.84], [3.19, 13.64, 34.64], [4.37, 14.59, 33.77], [1.92, 12.73, 33.83], [2.04, 9.95, 32.73], [4.37, 11.9, 32.96], [3.24, 10.98, 31.96], [0.77, 13.64, 31.94], [2.44, 12.15, 31.08], [4.27, 10.1, 30.92], [1.6, 9.29, 53.64], [0.07, 7.01, 53.65], [3.22, 5.38, 52.63], [0.83, 8.14, 52.72], [2.06, 7.22, 51.78], [4.38, 9.05, 51.77], [4.37, 6.27, 50.9], [2.08, 4.49, 50.89], [0.83, 5.38, 50.02], [3.22, 8.14, 49.98], [0.07, 4.3, 49.0], [1.6, 6.46, 49.0], [4.03, 7.11, 47.68], [2.42, 9.18, 47.68], [0.83, 5.38, 46.74], [3.22, 8.14, 46.63], [4.44, 9.06, 45.74], [2.0, 7.22, 45.74], [2.0, 4.46, 44.94], [4.44, 6.3, 44.95], [3.22, 5.38, 44.06], [0.83, 8.15, 43.94], [2.42, 6.41, 43.0], [4.03, 4.35, 43.0], [1.64, 9.17, 41.69], [0.02, 7.11, 41.69], [3.22, 5.38, 40.75], [0.83, 8.14, 40.63], [2.06, 7.22, 39.75], [4.39, 9.06, 39.75], [4.39, 6.3, 38.95], [2.05, 4.47, 38.95], [0.83, 5.38, 38.06], [3.22, 8.14, 37.95], [0.02, 4.35, 37.01], [1.64, 6.41, 37.01], [3.98, 7.04, 35.52], [2.48, 9.28, 35.56], [0.85, 5.38, 34.75], [3.21, 8.17, 34.55], [4.45, 9.02, 33.63], [1.97, 7.27, 33.66], [2.08, 4.47, 32.87], [4.48, 6.14, 32.72], [3.27, 5.26, 31.84], [0.84, 8.19, 31.99], [2.51, 6.43, 30.85], [3.92, 3.99, 30.9], [1.6, 3.77, 53.64], [0.07, 1.5, 53.65], [3.22, 16.41, 52.63], [0.83, 2.63, 52.72], [2.06, 1.71, 51.78], [4.38, 3.54, 51.77], [4.37, 0.76, 50.9], [2.08, 15.52, 50.89], [0.83, 16.41, 50.02], [3.22, 2.62, 49.98], [0.07, 15.33, 49.0], [1.6, 0.95, 49.0], [4.03, 1.6, 47.68], [2.42, 3.66, 47.68], [0.83, 16.41, 46.74], [3.22, 2.63, 46.63], [4.44, 3.54, 45.74], [2.0, 1.71, 45.74], [2.0, 15.49, 44.94], [4.44, 0.79, 44.95], [3.22, 16.41, 44.06], [0.83, 2.63, 43.94], [2.42, 0.9, 43.0], [4.03, 15.38, 43.0], [1.64, 3.66, 41.69], [0.02, 1.6, 41.69], [3.22, 16.41, 40.75], [0.83, 2.63, 40.63], [2.06, 1.71, 39.75], [4.39, 3.54, 39.75], [4.39, 0.79, 38.95], [2.05, 15.5, 38.95], [0.83, 16.41, 38.06], [3.22, 2.62, 37.95], [0.02, 15.38, 37.01], [1.64, 0.9, 37.01], [4.01, 1.57, 35.73], [2.45, 3.75, 35.65], [0.81, 16.35, 34.86], [3.26, 2.64, 34.7], [4.53, 3.51, 33.83], [2.03, 1.69, 33.85], [1.93, 15.47, 33.02], [4.49, 0.73, 32.95], [3.16, 16.38, 32.16], [0.91, 2.5, 32.15], [2.41, 1.0, 31.24], [3.67, 15.25, 31.0]], "relaxed_positions_A": [[2.38, 1.38, 6.83], [4.77, 2.76, 7.36], [0.0, 0.0, 9.67], [2.39, 1.38, 11.85], [0.0, 2.76, 12.73], [2.39, 1.38, 14.74], [0.0, 2.76, 15.62], [0.0, 0.0, 17.81], [2.39, 1.38, 20.0], [0.0, 2.76, 20.87], [2.39, 1.38, 22.89], [0.0, 2.76, 23.77], [4.71, 16.62, 26.01], [2.12, 1.51, 28.24], [4.33, 3.13, 29.06], [4.77, 5.52, 6.83], [2.39, 6.89, 7.36], [2.39, 4.14, 9.67], [0.0, 5.51, 11.85], [2.39, 6.89, 12.73], [0.0, 5.51, 14.74], [2.39, 6.89, 15.62], [2.39, 4.14, 17.81], [0.0, 5.51, 20.0], [2.39, 6.89, 20.87], [0.0, 5.51, 22.89], [2.39, 6.89, 23.77], [2.38, 4.15, 25.91], [0.04, 5.6, 27.91], [2.44, 6.77, 28.89], [2.38, 9.65, 6.83], [4.77, 11.03, 7.36], [0.0, 8.28, 9.67], [2.39, 9.65, 11.85], [0.0, 11.03, 12.73], [2.39, 9.65, 14.74], [0.0, 11.03, 15.62], [0.0, 8.27, 17.81], [2.39, 9.65, 20.0], [0.0, 11.03, 20.87], [2.39, 9.65, 22.89], [0.0, 11.03, 23.77], [4.73, 8.28, 25.9], [2.29, 9.56, 28.11], [4.69, 10.68, 29.11], [4.77, 13.79, 6.83], [2.39, 15.17, 7.36], [2.39, 12.41, 9.67], [0.0, 13.79, 11.85], [2.39, 15.17, 12.73], [0.0, 13.79, 14.74], [2.39, 15.17, 15.62], [2.39, 12.41, 17.81], [0.0, 13.79, 20.0], [2.39, 15.17, 20.87], [0.0, 13.79, 22.89], [2.39, 15.17, 23.77], [2.46, 12.34, 26.01], [0.38, 13.71, 28.51], [2.88, 15.45, 29.21], [1.61, 14.8, 53.65], [0.08, 12.52, 53.66], [3.24, 10.89, 52.64], [0.85, 13.65, 52.72], [2.08, 12.74, 51.78], [4.4, 14.56, 51.77], [4.38, 11.78, 50.9], [2.1, 10.0, 50.9], [0.85, 10.89, 50.02], [3.24, 13.65, 49.99], [0.09, 9.81, 49.01], [1.61, 11.97, 49.01], [4.04, 12.62, 47.69], [2.43, 14.69, 47.69], [0.85, 10.89, 46.75], [3.24, 13.65, 46.63], [4.45, 14.57, 45.74], [2.01, 12.73, 45.75], [2.01, 9.97, 44.95], [4.45, 11.81, 44.95], [3.24, 10.89, 44.06], [0.85, 13.66, 43.94], [2.43, 11.92, 43.01], [4.05, 9.86, 43.01], [1.66, 14.68, 41.7], [0.04, 12.62, 41.69], [3.24, 10.89, 40.76], [0.85, 13.65, 40.64], [2.07, 12.73, 39.76], [4.41, 14.57, 39.75], [4.4, 11.81, 38.96], [2.07, 9.98, 38.96], [0.85, 10.89, 38.07], [3.24, 13.65, 37.95], [0.04, 9.86, 37.01], [1.66, 11.92, 37.02], [4.1, 12.64, 35.67], [2.39, 14.66, 35.75], [0.8, 11.09, 34.76], [3.2, 13.67, 34.65], [4.34, 14.67, 33.79], [2.0, 12.68, 33.86], [2.01, 9.97, 32.75], [4.38, 11.86, 32.95], [3.24, 10.98, 31.98], [0.73, 13.61, 31.45], [2.47, 12.12, 31.02], [4.24, 10.04, 30.95], [1.61, 9.28, 53.65], [0.08, 7.01, 53.66], [3.24, 5.37, 52.64], [0.85, 8.14, 52.72], [2.08, 7.22, 51.78], [4.4, 9.05, 51.77], [4.38, 6.27, 50.9], [2.1, 4.49, 50.9], [0.85, 5.38, 50.02], [3.24, 8.13, 49.99], [0.09, 4.29, 49.01], [1.61, 6.46, 49.01], [4.04, 7.11, 47.69], [2.43, 9.17, 47.69], [0.85, 5.38, 46.75], [3.23, 8.14, 46.63], [4.45, 9.05, 45.74], [2.01, 7.22, 45.75], [2.01, 4.46, 44.95], [4.45, 6.3, 44.95], [3.24, 5.38, 44.06], [0.85, 8.14, 43.94], [2.43, 6.41, 43.01], [4.05, 4.35, 43.01], [1.66, 9.17, 41.7], [0.04, 7.11, 41.69], [3.24, 5.38, 40.76], [0.85, 8.14, 40.64], [2.07, 7.22, 39.76], [4.41, 9.05, 39.75], [4.4, 6.3, 38.96], [2.07, 4.46, 38.96], [0.85, 5.38, 38.07], [3.24, 8.13, 37.95], [0.04, 4.35, 37.01], [1.66, 6.41, 37.02], [4.0, 7.03, 35.57], [2.5, 9.25, 35.62], [0.86, 5.38, 34.67], [3.22, 8.15, 34.59], [4.42, 8.99, 33.62], [1.97, 7.28, 33.68], [2.09, 4.48, 32.88], [4.5, 6.11, 32.75], [3.29, 5.23, 31.85], [0.85, 8.2, 31.99], [2.55, 6.39, 30.86], [3.93, 3.95, 30.92], [1.61, 3.77, 53.65], [0.08, 1.5, 53.66], [3.24, 16.4, 52.64], [0.85, 2.62, 52.72], [2.08, 1.71, 51.78], [4.4, 3.53, 51.77], [4.38, 0.75, 50.9], [2.1, 15.52, 50.9], [0.85, 16.41, 50.02], [3.24, 2.62, 49.99], [0.09, 15.32, 49.01], [1.61, 0.95, 49.01], [4.04, 1.59, 47.69], [2.43, 3.66, 47.69], [0.85, 16.41, 46.75], [3.23, 2.62, 46.63], [4.45, 3.54, 45.74], [2.01, 1.7, 45.75], [2.01, 15.49, 44.95], [4.45, 0.78, 44.95], [3.24, 16.41, 44.06], [0.85, 2.63, 43.94], [2.43, 0.9, 43.01], [4.05, 15.38, 43.01], [1.66, 3.65, 41.7], [0.04, 1.59, 41.69], [3.24, 16.41, 40.76], [0.85, 2.62, 40.64], [2.07, 1.7, 39.76], [4.41, 3.54, 39.75], [4.4, 0.78, 38.96], [2.07, 15.49, 38.96], [0.85, 16.41, 38.07], [3.24, 2.62, 37.95], [0.04, 15.38, 37.01], [1.66, 0.89, 37.02], [4.02, 1.59, 35.78], [2.48, 3.76, 35.68], [0.81, 16.27, 34.81], [3.29, 2.64, 34.72], [4.55, 3.48, 33.82], [2.09, 1.71, 33.84], [1.98, 15.5, 33.1], [4.56, 0.72, 32.94], [3.22, 16.31, 32.22], [0.95, 2.46, 32.13], [2.45, 0.9, 31.27], [3.68, 15.15, 31.02]], "largest_force_eV_per_A": 0.039}, "notes_on_the_results": {"warnings": ["The comparison with measurements had no search of the whole zone, and took every spin–orbit shift from r²SCAN, so it doesn't test how the edges of BiVO₄ are found here."]}, "run_times": ["structure search with the learned potential PET-MAD and D3 (204 atoms): 503 s on 16 vCPUs (AMD EPYC).", "r²SCAN+rVV10 potentials and edges of a bulk crystal in our DFT code, 2 runs (5 to 24 atoms): 6 to 9 s each on 16 vCPUs (AMD EPYC).", "HSE06 band edges of a bulk crystal in our DFT code (5 atoms): 8 s on 16 vCPUs (AMD EPYC).", "HSE06 band edges of a bulk crystal in our DFT code (24 atoms): 12 s on 60 vCPUs (AMD EPYC).", "r²SCAN+rVV10 relaxation of a slab in our DFT code, 3 runs (60 to 204 atoms): 50 to 2,229 s each on 16 vCPUs (Intel Xeon).", "r²SCAN+rVV10 single point of a slab in our DFT code (204 atoms): 261 s on 60 vCPUs (Intel Xeon).", "r²SCAN+rVV10 single point of a slab in our DFT code, 2 runs (60 to 144 atoms): 132 to 169 s each on 16 vCPUs (Intel Xeon).", "HSE06 band edges of BaMg₂Sb₂, at listed points and over the zone, in our DFT code (5 atoms): 13 s on 16 vCPUs (AMD EPYC).", "HSE06 band edges of BiVO₄, at listed points and over the zone, in our DFT code (24 atoms): 27 s on 16 vCPUs (AMD EPYC).", "HSE06 band edges of BiVO₄ over the zone, without and with spin–orbit coupling, each started from r²SCAN, in our DFT code (24 atoms): 334 s on 16 vCPUs (Intel Xeon)."]}